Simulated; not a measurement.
{"material": "amorphous Si₈₈Mg₆Sr₆ oxide", "family": "silicate, aluminate and oxynitride glasses", "design": {"Al": 0, "Mg": 6, "Sr": 6, "La": 0, "Y": 0, "Sc": 0, "Ta": 0, "Ti": 0, "nitrogen": 0}, "nominal_atomic_percent": {"Si": 30.56, "Mg": 2.08, "Sr": 2.08, "O": 65.28}, "method": "One small cell of this glass, which a learned potential quenched from the melt. r²SCAN in the DFT code relaxed the atoms without spin, in a cell whose volume the potential had set, and HSE06 was run on the result. A gap lies between a cell's highest filled and lowest empty levels at Γ, so tail and defect states count. The formation energy is from the elements' crystals and O₂ and N₂ molecules, with no correction. The quench is many orders of magnitude faster than any real melt's, and the glass has no hydrogen or pores, so a deposited film may be denser or lighter. This composition may crystallise or unmix when it is really melted.", "check_against_measurements": "None of these values has been checked against measurements.", "atoms_in_the_cell": {"Mg": 2, "O": 52, "Si": 24, "Sr": 2}, "shows_crystalline_order": false, "formation_energy_ev_per_atom": -2.957, "r2scan_gap_ev": 4.738, "hse06_gap_ev": 5.823, "relaxation": {"converged": true, "steps": 6, "energy_change_ev": -0.088, "largest_force_left_ev_per_angstrom": 0.046}, "structure_from_the_learned_potential": {"cubic_cell_side_angstrom": 10.622, "positions_angstrom": {"Mg": [[8.468, 10.481, 8.67], [1.383, 1.214, 1.971]], "O": [[9.86, 8.881, 7.672], [0.117, 4.527, 7.226], [6.918, 9.661, 7.92], [2.74, 2.11, 3.093], [9.992, 1.395, 9.251], [5.045, 3.412, 2.96], [3.21, 6.881, 9.986], [3.443, 4.11, 4.819], [6.472, 10.203, 4.732], [5.765, 2.675, 0.572], [6.779, 3.497, 8.822], [9.654, 4.991, 2.345], [0.617, 7.5, 9.414], [0.456, 0.75, 3.822], [6.6, 7.73, 3.731], [10.235, 2.85, 5.307], [9.227, 3.357, 0.268], [1.241, 10.585, 8.197], [7.688, 5.379, 0.566], [2.758, 4.669, 2.366], [4.589, 8.61, 8.672], [8.544, 7.091, 9.391], [1.432, 5.008, 9.449], [1.396, 9.245, 5.928], [1.524, 2.583, 8.393], [9.558, 5.393, 5.001], [8.483, 1.253, 4.36], [8.185, 9.703, 2.883], [5.198, 1.446, 8.94], [4.627, 10.494, 6.877], [5.446, 4.351, 6.652], [9.429, 9.406, 10.109], [5.902, 6.993, 10.185], [9.251, 7.409, 3.283], [1.249, 6.467, 1.044], [0.967, 6.247, 3.585], [9.865, 1.034, 1.33], [7.701, 1.309, 10.08], [6.457, 1.137, 2.626], [2.82, 4.572, 7.296], [8.173, 4.007, 6.638], [3.875, 2.247, 6.618], [3.198, 7.244, 2.583], [7.566, 3.474, 2.336], [2.261, 9.798, 2.272], [7.708, 7.852, 1.228], [5.387, 8.248, 6.068], [4.353, 8.774, 0.821], [6.465, 1.953, 6.732], [1.654, 1.11, 0.016], [4.408, 9.199, 3.607], [10.057, 0.414, 6.298]], "Si": [[1.659, 6.456, 10.086], [9.779, 8.167, 9.165], [1.044, 1.244, 9.188], [4.517, 7.844, 10.088], [6.353, 2.242, 9.773], [8.556, 4.314, 1.383], [3.458, 3.515, 3.29], [3.905, 3.876, 6.333], [5.674, 8.794, 4.572], [5.052, 1.349, 7.315], [7.413, 0.322, 3.646], [1.449, 4.15, 8.078], [3.518, 8.804, 2.244], [0.407, 9.865, 6.967], [5.488, 9.18, 7.447], [7.856, 8.103, 2.799], [10.022, 1.281, 4.892], [9.682, 4.164, 6.053], [7.451, 6.841, 10.591], [6.187, 2.665, 2.14], [9.999, 5.973, 3.582], [6.757, 3.517, 7.182], [9.248, 1.748, 0.06], [2.078, 6.115, 2.413]], "Sr": [[2.723, 0.2, 4.782], [10.467, 9.354, 1.696]]}}, "structure_relaxed_by_dft": {"cubic_cell_side_angstrom": 10.622, "positions_angstrom": {"Mg": [[8.483, 10.476, 8.677], [1.398, 1.311, 1.984]], "O": [[9.838, 8.891, 7.688], [0.122, 4.536, 7.221], [6.925, 9.675, 7.924], [2.763, 2.121, 3.143], [9.958, 1.39, 9.257], [5.062, 3.419, 2.975], [3.203, 6.892, 9.965], [3.467, 4.128, 4.833], [6.493, 10.186, 4.709], [5.762, 2.703, 0.574], [6.793, 3.508, 8.837], [9.652, 4.986, 2.331], [0.604, 7.492, 9.428], [0.454, 0.757, 3.815], [6.619, 7.713, 3.734], [10.233, 2.84, 5.308], [9.222, 3.366, 0.253], [1.202, 10.592, 8.2], [7.669, 5.371, 0.55], [2.768, 4.646, 2.369], [4.59, 8.63, 8.662], [8.534, 7.104, 9.386], [1.431, 4.994, 9.445], [1.365, 9.226, 5.926], [1.502, 2.572, 8.391], [9.566, 5.381, 4.991], [8.484, 1.25, 4.34], [8.182, 9.691, 2.861], [5.194, 1.454, 8.951], [4.633, 10.514, 6.871], [5.457, 4.374, 6.681], [9.45, 9.399, 10.133], [5.896, 6.984, 10.151], [9.25, 7.391, 3.275], [1.263, 6.418, 1.028], [0.968, 6.232, 3.565], [9.792, 1.063, 1.354], [7.675, 1.308, 10.095], [6.464, 1.148, 2.621], [2.818, 4.57, 7.301], [8.184, 4.008, 6.644], [3.889, 2.267, 6.634], [3.201, 7.221, 2.572], [7.576, 3.475, 2.339], [2.29, 9.777, 2.282], [7.697, 7.83, 1.221], [5.404, 8.265, 6.073], [4.366, 8.749, 0.813], [6.471, 1.974, 6.761], [1.591, 1.122, 0.041], [4.435, 9.157, 3.599], [10.038, 0.411, 6.296]], "Si": [[1.654, 6.45, 10.072], [9.775, 8.171, 9.17], [1.016, 1.236, 9.202], [4.515, 7.845, 10.067], [6.348, 2.251, 9.777], [8.551, 4.313, 1.368], [3.478, 3.523, 3.316], [3.922, 3.889, 6.35], [5.7, 8.777, 4.571], [5.057, 1.365, 7.326], [7.425, 0.318, 3.621], [1.45, 4.141, 8.074], [3.536, 8.777, 2.237], [0.391, 9.856, 6.964], [5.5, 9.209, 7.446], [7.863, 8.091, 2.789], [10.016, 1.27, 4.892], [9.692, 4.159, 6.053], [7.443, 6.84, 10.572], [6.192, 2.675, 2.137], [10.004, 5.963, 3.57], [6.768, 3.532, 7.199], [9.22, 1.753, 0.059], [2.082, 6.093, 2.398]], "Sr": [[2.71, 0.133, 4.765], [10.494, 9.427, 1.699]]}}, "run_times": ["a learned potential's quench at 7 K/ps in LAMMPS, 4 melts to a run, 4 runs (398 to 400 atoms): 3,316 to 4,200 s each on 4 vCPUs (AMD EPYC).", "a learned potential's quench of 6 small cells in LAMMPS (80 atoms): 248 s on 4 vCPUs (AMD EPYC).", "r²SCAN relaxation, 6 runs (80 to 81 atoms): 29 to 106 s each on 16 vCPUs (AMD EPYC, Intel Xeon).", "r²SCAN single point, 6 runs (80 to 81 atoms): 6 to 16 s each on 16 vCPUs (AMD EPYC, Intel Xeon).", "HSE06 single point, 6 runs (80 to 81 atoms): 19 to 41 s each on 16 vCPUs (Intel Xeon)."]}